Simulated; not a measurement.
{"material": "amorphous Si₅₆La₂₇Al₁₇ oxide", "family": "silicate, aluminate and oxynitride glasses", "design": {"Al": 17, "Mg": 0, "Sr": 0, "La": 27, "Y": 0, "Sc": 0, "Ta": 0, "Ti": 0, "nitrogen": 0}, "nominal_atomic_percent": {"Si": 20.14, "La": 9.71, "Al": 6.12, "O": 64.03}, "method": "One small cell of this glass, which a learned potential quenched from the melt. r²SCAN in the DFT code relaxed the atoms without spin, in a cell whose volume the potential had set, and HSE06 was run on the result. A gap lies between a cell's highest filled and lowest empty levels at Γ, so tail and defect states count. The formation energy is from the elements' crystals and O₂ and N₂ molecules, with no correction. The quench is many orders of magnitude faster than any real melt's, and the glass has no hydrogen or pores, so a deposited film may be denser or lighter. This composition may crystallise or unmix when it is really melted.", "check_against_measurements": "None of these values has been checked against measurements.", "atoms_in_the_cell": {"Al": 5, "La": 7, "O": 50, "Si": 16}, "shows_crystalline_order": false, "formation_energy_ev_per_atom": -3.17, "r2scan_gap_ev": 4.398, "hse06_gap_ev": 5.826, "relaxation": {"converged": true, "steps": 8, "energy_change_ev": -0.128, "largest_force_left_ev_per_angstrom": 0.017}, "structure_from_the_learned_potential": {"cubic_cell_side_angstrom": 10.405, "positions_angstrom": {"Al": [[1.141, 5.394, 5.72], [8.643, 7.122, 0.752], [4.193, 10.193, 3.47], [5.066, 3.23, 8.385], [8.48, 4.986, 5.954]], "La": [[4.344, 6.222, 0.402], [1.357, 4.564, 2.396], [1.249, 3.417, 9.422], [9.931, 9.702, 2.331], [5.786, 7.33, 7.088], [9.675, 8.358, 6.125], [3.775, 10.17, 9.716]], "O": [[8.408, 9.185, 4.215], [8.762, 6.183, 2.208], [4.347, 0.977, 4.702], [1.224, 0.368, 1.183], [5.237, 8.318, 0.849], [6.217, 5.19, 2.351], [2.567, 8.211, 10.39], [3.888, 6.751, 8.586], [5.174, 2.003, 9.635], [10.26, 7.771, 0.454], [3.058, 3.043, 5.494], [0.825, 3.891, 4.797], [6.72, 0.195, 5.637], [2.173, 1.211, 8.431], [1.691, 5.713, 0.234], [7.667, 5.492, 4.542], [7.828, 8.64, 1.26], [7.948, 6.192, 9.886], [5.25, 2.555, 6.798], [5.264, 3.44, 4.224], [1.091, 1.351, 5.848], [2.379, 2.745, 0.93], [10.162, 1.886, 7.983], [9.938, 5.978, 6.005], [1.836, 5.314, 7.314], [8.596, 3.27, 6.242], [10.151, 3.424, 0.946], [8.309, 3.682, 2.763], [4.474, 5.485, 6.493], [6.007, 9.725, 3.074], [7.8, 9.019, 7.383], [1.686, 7.222, 2.242], [0.53, 9.72, 7.392], [7.596, 1.308, 7.876], [0.741, 8.721, 4.202], [5.416, 2.725, 1.748], [7.625, 5.721, 7.342], [3.643, 0.552, 1.977], [9.032, 1.27, 2.237], [7.632, 2.518, 0.429], [6.083, 8.104, 5.071], [6.174, 0.308, 0.718], [3.557, 4.133, 8.711], [6.103, 4.516, 9.082], [3.356, 8.695, 3.762], [8.657, 3.76, 8.742], [5.467, 9.872, 8.003], [3.731, 4.742, 2.311], [1.993, 6.414, 4.589], [1.766, 1.998, 3.336]], "Si": [[3.42, 5.449, 7.686], [8.669, 2.506, 7.64], [7.611, 5.032, 8.836], [7.759, 5.184, 2.987], [6.858, 9.386, 4.54], [2.246, 1.407, 1.833], [8.824, 2.7, 1.566], [2.016, 7.822, 3.767], [1.406, 7.303, 0.585], [1.68, 2.497, 4.902], [0.955, 0.845, 7.422], [6.355, 9.285, 1.452], [6.129, 1.935, 0.54], [6.853, 10.359, 7.275], [5.117, 3.993, 2.721], [4.582, 2.445, 5.34]]}}, "structure_relaxed_by_dft": {"cubic_cell_side_angstrom": 10.405, "positions_angstrom": {"Al": [[1.156, 5.398, 5.728], [8.627, 7.103, 0.768], [4.196, 10.186, 3.447], [5.058, 3.219, 8.383], [8.511, 4.97, 5.967]], "La": [[4.316, 6.269, 0.41], [1.375, 4.559, 2.424], [1.244, 3.395, 9.429], [9.887, 9.703, 2.324], [5.794, 7.247, 6.982], [9.711, 8.378, 6.097], [3.8, 10.151, 9.67]], "O": [[8.401, 9.188, 4.213], [8.725, 6.233, 2.261], [4.323, 0.958, 4.696], [1.193, 0.366, 1.214], [5.205, 8.413, 0.796], [6.241, 5.155, 2.377], [2.538, 8.211, 10.381], [3.915, 6.706, 8.605], [5.172, 2.013, 9.655], [10.244, 7.741, 0.444], [3.059, 3.008, 5.53], [0.861, 3.895, 4.796], [6.717, 0.244, 5.613], [2.204, 1.23, 8.408], [1.7, 5.708, 0.234], [7.633, 5.509, 4.595], [7.803, 8.633, 1.242], [7.937, 6.126, 9.935], [5.251, 2.521, 6.806], [5.265, 3.432, 4.252], [1.076, 1.328, 5.838], [2.375, 2.736, 0.931], [10.193, 1.871, 7.992], [9.954, 5.981, 5.99], [1.827, 5.318, 7.336], [8.643, 3.248, 6.239], [10.147, 3.43, 0.954], [8.393, 3.718, 2.839], [4.432, 5.448, 6.484], [6.01, 9.756, 3.047], [7.788, 9.007, 7.284], [1.669, 7.199, 2.236], [0.595, 9.702, 7.408], [7.629, 1.281, 7.863], [0.738, 8.748, 4.167], [5.371, 2.717, 1.781], [7.664, 5.703, 7.363], [3.628, 0.547, 1.96], [8.985, 1.28, 2.217], [7.596, 2.646, 0.493], [6.016, 8.163, 5.018], [6.254, 0.359, 0.704], [3.541, 4.098, 8.701], [6.099, 4.503, 9.058], [3.347, 8.694, 3.718], [8.671, 3.729, 8.748], [5.467, 9.885, 7.979], [3.746, 4.756, 2.33], [1.986, 6.442, 4.601], [1.772, 2.021, 3.33]], "Si": [[3.413, 5.422, 7.701], [8.699, 2.483, 7.636], [7.619, 4.997, 8.841], [7.763, 5.197, 3.041], [6.854, 9.423, 4.537], [2.235, 1.393, 1.834], [8.819, 2.736, 1.602], [2.0, 7.831, 3.753], [1.389, 7.293, 0.587], [1.683, 2.483, 4.907], [0.981, 0.829, 7.414], [6.36, 9.328, 1.432], [6.126, 1.985, 0.564], [6.856, 10.351, 7.24], [5.116, 3.991, 2.752], [4.579, 2.42, 5.348]]}}, "run_times": ["a learned potential's quench at 7 K/ps in LAMMPS, 4 melts to a run, 4 runs (403 atoms): 3,891 to 4,609 s each on 4 vCPUs (AMD EPYC).", "a learned potential's quench of 6 small cells in LAMMPS (78 atoms): 191 s on 4 vCPUs (AMD EPYC).", "r²SCAN relaxation, 6 runs (78 to 83 atoms): 29 to 55 s each on 16 vCPUs (AMD EPYC, Intel Xeon).", "r²SCAN single point, 6 runs (78 to 83 atoms): 7 to 20 s each on 16 vCPUs (AMD EPYC, Intel Xeon).", "HSE06 single point, 6 runs (78 to 83 atoms): 13 to 32 s each on 16 vCPUs (AMD EPYC, Intel Xeon)."]}